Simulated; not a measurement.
{"formula": "FrAs2", "space_group": "C2/m", "property": "band gap", "method": {"name": "HSE06, without phonons or spin–orbit coupling, but for the values that name the coupling", "program": "dft", "known_error": "In our tests on 27 semiconductors to which it gave under 1 eV, HSE06 missed the measured gap by 0.2 eV on average."}, "notes": ["HSE06's band edges were sought on its k-mesh, at points where the ground state's bands lie at or near their edges, and where its own levels pointed to a narrower gap. So a place that symmetry doesn't fix is usually taken from those bands, and is only rough.", "The change that spin–orbit coupling makes to the gap is from HSE06 made self-consistent with it.", "Coordinates of k are in the reciprocal axes of the conventional cell.", "The remaining notes are on the crystal's structure and ground state.", "Nearly all the compounds of Fr from which the hull is built are copies of like elements' compounds, so a missing competing phase is likelier than usual."], "values": {"band_gap_eV": 0.99, "gap_type": "indirect", "valence_top_at": "Γ", "conduction_bottom_at": "zone-boundary point k = (1, 0, −0.5)", "least_direct_gap_eV": 1.34, "least_direct_gap_at": "near k = (0.63, 0, 0)", "band_gap_with_spin_orbit_eV": 0.98, "least_direct_gap_with_spin_orbit_eV": 1.33}, "structure": {"cell": {"a": 14.16, "b": 3.746, "c": 8.238, "beta": 108.1}, "sites": [["Fr", "4i", 0.1657, 0, 0.2023], ["As", "4i", 0.0834, 0, 0.6076], ["As", "4i", 0.4373, 0, 0.2112]], "relaxed_in": "r²SCAN+rVV10", "starting_structure": "a guess, made by putting other elements into another crystal's structure, with its cell estimated from like compounds, by learned potentials and a fit to DFT's volumes"}, "ground_state": {"method": "r²SCAN+rVV10", "program": "dft", "energy_above_hull_meV_per_atom": 37, "band_gap_eV": 0.61, "band_gap_with_spin_orbit_eV": 0.61, "magnetic_order": "none"}, "run_times": {"this_property": ["HSE06 single point with band energies, 2 runs (6 atoms): 15 s (24 k-points, bands at 3 k-points) and 31 s (80 k-points, bands at 5 k-points) on 16 vCPUs (Intel Xeon).", "HSE06+SOC single point with band energies (6 atoms, 24 k-points, bands at 3 k-points): 12 min on 32 vCPUs (Intel Xeon).", "Together these used 6.6 vCPU-hours."]}}